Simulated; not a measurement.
{"series": "O replaced by 2 X (5.1 per nm², or 1 for each (1×1) cell of the unreconstructed face), on bare α-Al₂O₃(0001)", "what_changes": "the halogen X", "about": "These values are gathered from the members' own records, and the series may have further members that aren't given here. A pair of members is compared in the methods that have both. The methods disagree on it if two put it in opposite orders, each by more than any stated margin, and it's otherwise too close to tell if one is within that margin. Signs are counted likewise. A percentage is null where the mean size is within the margin. Agreement between methods doesn't show that they're right.", "quantities": [{"quantity": "the mean energy of O(surface) + 2 HX(g) → 2 X(surface) + H₂O(g), in eV", "methods_and_checks": ["r²SCAN+rVV10, on the lowest structures that a search on learned potentials and DFT's relaxations found. A mean or a change counts from the starting surface. RPBE, rev-vdW-DF2 and HSE06 are single points on the r²SCAN+rVV10 structures and lattice, and of those only rev-vdW-DF2 has dispersion. The cell keeps the untreated lattice, so a modified layer can be strained. Energies have no zero-point, thermal or spin–orbit terms, and none is a barrier. These values haven't been checked against measurements."], "members": [{"member": "F", "note": "Back bonds broken in the cell, besides those of the atoms that were exchanged: 0. Added atoms that lie beneath a neighbour: 0. Atoms other than H, N, O, S and halogens that lie over 1.2 Å from the starting places that they best match: 3 Al (up to 5.7 Å). New bonds among the surface's own atoms: 7 Al–O.", "r²SCAN+rVV10": -2.78, "RPBE": -2.38, "rev-vdW-DF2": -2.55, "HSE06": -2.53}, {"member": "Cl", "note": "Back bonds broken in the cell, besides those of the atoms that were exchanged: 4. Added atoms that lie beneath a neighbour: 3. Atoms other than H, N, O, S and halogens that lie over 1.2 Å from the starting places that they best match: 6 Al (up to 5.8 Å; 1 lifted by over 1.5 Å, and at most 4.8). New bonds among the surface's own atoms: 7 Al–O.", "r²SCAN+rVV10": -0.9, "RPBE": -0.7, "rev-vdW-DF2": -0.85, "HSE06": -0.75}, {"member": "Br", "note": "Back bonds broken in the cell, besides those of the atoms that were exchanged: 4. Added atoms that lie beneath a neighbour: 1. Atoms other than H, N, O, S and halogens that lie over 1.2 Å from the starting places that they best match: 5 Al (up to 7.1 Å; 1 lifted by over 1.5 Å, and at most 6.1). New bonds among the surface's own atoms: 6 Al–O.", "r²SCAN+rVV10": -0.79, "RPBE": -0.59, "rev-vdW-DF2": -0.75, "HSE06": -0.64}], "agreement": {"margin": 0.03, "all methods": {"on_each_member's_sign": {"agree": 3, "disagree": 0}, "on_each_pair's_order": {"agree": 3, "disagree": 0}}, "RPBE against r²SCAN+rVV10": {"on_each_member's_sign": {"agree": 3, "disagree": 0}, "on_each_pair's_order": {"agree": 3, "disagree": 0}, "mean_difference": 0.267, "mean_absolute_difference_as_percent_of_the_mean_size": 17.9, "mean_absolute_difference_in_changes_between_members_as_percent_of_their_mean_size": 10.1}, "rev-vdW-DF2 against r²SCAN+rVV10": {"on_each_member's_sign": {"agree": 3, "disagree": 0}, "on_each_pair's_order": {"agree": 3, "disagree": 0}, "mean_difference": 0.107, "mean_absolute_difference_as_percent_of_the_mean_size": 7.2, "mean_absolute_difference_in_changes_between_members_as_percent_of_their_mean_size": 9.5}, "HSE06 against r²SCAN+rVV10": {"on_each_member's_sign": {"agree": 3, "disagree": 0}, "on_each_pair's_order": {"agree": 3, "disagree": 0}, "mean_difference": 0.183, "mean_absolute_difference_as_percent_of_the_mean_size": 12.3, "mean_absolute_difference_in_changes_between_members_as_percent_of_their_mean_size": 5.0}}}, {"quantity": "the rise of the vacuum level over the slab's inside, in eV", "methods_and_checks": ["r²SCAN+rVV10, on the lowest structures that a search on learned potentials and DFT's relaxations found. A mean or a change counts from the starting surface. RPBE, rev-vdW-DF2 and HSE06 are single points on the r²SCAN+rVV10 structures and lattice, and of those only rev-vdW-DF2 has dispersion. The cell keeps the untreated lattice, so a modified layer can be strained. Energies have no zero-point, thermal or spin–orbit terms, and none is a barrier. These values haven't been checked against measurements. A rebuilt layer's shift of levels depends on the structure that its search ended in, which all the methods share. In 76 such layers a second search moved it by a mean 22% (0.24 eV) in r²SCAN+rVV10, and by up to 2 eV, with a change of sign. It moved 78 plain overlayers' shifts by a mean 4%, and seven of those by 0.05 to 0.5 eV."], "members": [{"member": "F", "r²SCAN+rVV10": 1.45, "RPBE": 1.43, "rev-vdW-DF2": 1.37, "HSE06": 1.55}, {"member": "Cl", "r²SCAN+rVV10": 3.25, "RPBE": 3.19, "rev-vdW-DF2": 3.06, "HSE06": 3.33}, {"member": "Br", "r²SCAN+rVV10": 3.77, "RPBE": 3.66, "rev-vdW-DF2": 3.51, "HSE06": 3.84}], "agreement": {"margin": 0.03, "all methods": {"on_each_member's_sign": {"agree": 3, "disagree": 0}, "on_each_pair's_order": {"agree": 3, "disagree": 0}}, "RPBE against r²SCAN+rVV10": {"on_each_member's_sign": {"agree": 3, "disagree": 0}, "on_each_pair's_order": {"agree": 3, "disagree": 0}, "mean_difference": -0.0633, "mean_absolute_difference_as_percent_of_the_mean_size": 2.2, "mean_absolute_difference_in_changes_between_members_as_percent_of_their_mean_size": 3.9}, "rev-vdW-DF2 against r²SCAN+rVV10": {"on_each_member's_sign": {"agree": 3, "disagree": 0}, "on_each_pair's_order": {"agree": 3, "disagree": 0}, "mean_difference": -0.177, "mean_absolute_difference_as_percent_of_the_mean_size": 6.3, "mean_absolute_difference_in_changes_between_members_as_percent_of_their_mean_size": 7.8}, "HSE06 against r²SCAN+rVV10": {"on_each_member's_sign": {"agree": 3, "disagree": 0}, "on_each_pair's_order": {"agree": 3, "disagree": 0}, "mean_difference": 0.0833, "mean_absolute_difference_as_percent_of_the_mean_size": 3.0, "mean_absolute_difference_in_changes_between_members_as_percent_of_their_mean_size": 1.3}}}, {"quantity": "the energy to take off AlX₃(g), in eV", "methods_and_checks": ["r²SCAN+rVV10. Each value is one local removal from the lowest structure that a search found, with ligands from within 5 Å. What stays behind was only relaxed, so a value is an upper bound, and can jump by several eV between members with the atom that was within reach and how well its hole heals. All the methods share those structures, so their agreement doesn't make such a jump a trend in etching. None has been checked against a measurement. RPBE, rev-vdW-DF2 and HSE06 are single points on the r²SCAN+rVV10 structures and lattice, and of those only rev-vdW-DF2 has dispersion. The cell keeps the untreated lattice, so a modified layer can be strained. Energies have no zero-point, thermal or spin–orbit terms, and none is a barrier."], "members": [{"member": "F", "note": "Bonds cut: 3 Al–O and 3 Al–F. It had 3 of its 3 ligands already. With the rest in its lowest known form it would be 4.33 eV in r²SCAN+rVV10.", "r²SCAN+rVV10": 4.66, "RPBE": 3.03, "rev-vdW-DF2": 4.1, "HSE06": 3.87}, {"member": "Cl", "note": "Bonds cut: 2 Al–Cl. It had 3 of its 3 ligands already.", "r²SCAN+rVV10": 1.38, "RPBE": 0.11, "rev-vdW-DF2": 1.2, "HSE06": 0.72}, {"member": "Br", "note": "Bonds cut: 1 Al–Br. It had 3 of its 3 ligands already.", "r²SCAN+rVV10": 0.78, "RPBE": -0.02, "rev-vdW-DF2": 0.67, "HSE06": 0.31}], "agreement": {"margin": 0.03, "all methods": {"on_each_member's_sign": {"agree": 2, "disagree": 0, "too_close_to_tell": 1}, "on_each_pair's_order": {"agree": 3, "disagree": 0}}, "RPBE against r²SCAN+rVV10": {"on_each_member's_sign": {"agree": 2, "disagree": 0, "too_close_to_tell": 1}, "on_each_pair's_order": {"agree": 3, "disagree": 0}, "mean_difference": -1.23, "mean_absolute_difference_as_percent_of_the_mean_size": 54.3, "mean_absolute_difference_in_changes_between_members_as_percent_of_their_mean_size": 21.4}, "rev-vdW-DF2 against r²SCAN+rVV10": {"on_each_member's_sign": {"agree": 3, "disagree": 0}, "on_each_pair's_order": {"agree": 3, "disagree": 0}, "mean_difference": -0.283, "mean_absolute_difference_as_percent_of_the_mean_size": 12.5, "mean_absolute_difference_in_changes_between_members_as_percent_of_their_mean_size": 11.6}, "HSE06 against r²SCAN+rVV10": {"on_each_member's_sign": {"agree": 3, "disagree": 0}, "on_each_pair's_order": {"agree": 3, "disagree": 0}, "mean_difference": -0.64, "mean_absolute_difference_as_percent_of_the_mean_size": 28.2, "mean_absolute_difference_in_changes_between_members_as_percent_of_their_mean_size": 8.2}}}]}